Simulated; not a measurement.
{"series": "Whole layers on Rh(100)", "what_changes": "the metal", "about": "These values are gathered from the members' own records, and the series may have further members that aren't given here. A pair of members is compared in the methods that have both. The methods disagree on it if two put it in opposite orders, each by more than any stated margin, and it's otherwise too close to tell if one is within that margin. Signs are counted likewise. A percentage is null where the mean size is within the margin. Agreement between methods doesn't show that they're right.", "quantities": [{"quantity": "layer 1's energy per atom over the bulk metal, in eV", "methods_and_checks": ["Slab DFT in our DFT code, on pseudomorphic layers in the face's smallest cell, whose stacking r²SCAN+rVV10 chose and each method relaxed (VASP's values are single points). A negative first layer wets. This method missed our own mark against measurements. In r²SCAN+rVV10 the first layer's sign gave the observed growth in 29 of 35 pairs, and wrongly said 'wets' in 1 and 'does not wet' in 5, while guessing that metals alone are wetted gets 29. Most of the latter misses are cobalt's. Real growth needn't be in equilibrium, and no nitride or carbide was among those pairs. On twelve of their own faces, metals' layers, which should be zero, were within 0.04 eV of it (about 1% of their cohesive energies). The smallest cell can hold a layer that isn't stable. "], "members": [{"member": "Ag", "r²SCAN+rVV10": -0.42, "PBEsol": -0.42, "rev-vdW-DF2": -0.41, "RPBE": -0.36}, {"member": "Al", "r²SCAN+rVV10": -1.46, "PBEsol": -1.39, "rev-vdW-DF2": -1.38, "RPBE": -1.23}, {"member": "Au", "r²SCAN+rVV10": -0.5, "PBEsol": -0.51, "rev-vdW-DF2": -0.49, "RPBE": -0.46}, {"member": "Co", "r²SCAN+rVV10": -0.09, "PBEsol": 0.21, "rev-vdW-DF2": 0.18, "RPBE": 0.13}, {"member": "Cu", "r²SCAN+rVV10": -0.33, "PBEsol": -0.33, "rev-vdW-DF2": -0.35, "RPBE": -0.32}, {"member": "Fe", "r²SCAN+rVV10": -0.11, "PBEsol": 0.12, "rev-vdW-DF2": 0.08, "RPBE": 0.03}, {"member": "Ir", "r²SCAN+rVV10": 0.25, "PBEsol": 0.21, "rev-vdW-DF2": 0.21, "RPBE": 0.24}, {"member": "Mo", "note": "Its own record lists doubts.", "r²SCAN+rVV10": 0.25, "PBEsol": 0.22, "rev-vdW-DF2": 0.24, "RPBE": 0.33}, {"member": "Nb", "note": "Its own record lists doubts.", "r²SCAN+rVV10": -0.27, "PBEsol": -0.24, "rev-vdW-DF2": -0.21, "RPBE": -0.12}, {"member": "Ni", "note": "Its own record lists doubts.", "r²SCAN+rVV10": -0.01, "PBEsol": -0.03, "rev-vdW-DF2": -0.05, "RPBE": -0.03}, {"member": "Os", "r²SCAN+rVV10": 0.82, "PBEsol": 0.76, "rev-vdW-DF2": 0.75, "RPBE": 0.8}, {"member": "Pd", "note": "Its own record lists doubts.", "r²SCAN+rVV10": -0.34, "PBEsol": -0.36, "rev-vdW-DF2": -0.35, "RPBE": -0.33}, {"member": "Pt", "note": "Its own record lists doubts.", "r²SCAN+rVV10": -0.38, "PBEsol": -0.38, "rev-vdW-DF2": -0.37, "RPBE": -0.36}, {"member": "Re", "r²SCAN+rVV10": 0.6, "PBEsol": 0.56, "rev-vdW-DF2": 0.57, "RPBE": 0.64}, {"member": "Ru", "r²SCAN+rVV10": 0.48, "PBEsol": 0.46, "rev-vdW-DF2": 0.46, "RPBE": 0.47}, {"member": "Ta", "r²SCAN+rVV10": -0.08, "PBEsol": -0.09, "rev-vdW-DF2": -0.07, "RPBE": 0.03}, {"member": "Ti", "r²SCAN+rVV10": -0.88, "PBEsol": -0.75, "rev-vdW-DF2": -0.73, "RPBE": -0.62}, {"member": "V", "note": "Its own record lists doubts.", "r²SCAN+rVV10": -0.34, "PBEsol": -0.12, "rev-vdW-DF2": -0.1, "RPBE": -0.06}, {"member": "W", "r²SCAN+rVV10": 0.57, "PBEsol": 0.48, "rev-vdW-DF2": 0.5, "RPBE": 0.6}, {"member": "Zn", "r²SCAN+rVV10": -1.13, "PBEsol": -1.09, "rev-vdW-DF2": -1.07, "RPBE": -0.97}], "agreement": {"margin": 0.04, "PBEsol against r²SCAN+rVV10": {"on_each_member's_sign": {"agree": 17, "disagree": 2, "too_close_to_tell": 1}, "on_each_pair's_order": {"agree": 172, "disagree": 3, "too_close_to_tell": 15}, "mean_difference": 0.034, "mean_absolute_difference_as_percent_of_the_mean_size": 14.6, "mean_absolute_difference_in_changes_between_members_as_percent_of_their_mean_size": 16.5}, "rev-vdW-DF2 against r²SCAN+rVV10": {"on_each_member's_sign": {"agree": 17, "disagree": 2, "too_close_to_tell": 1}, "on_each_pair's_order": {"agree": 171, "disagree": 3, "too_close_to_tell": 16}, "mean_difference": 0.039, "mean_absolute_difference_as_percent_of_the_mean_size": 15.0, "mean_absolute_difference_in_changes_between_members_as_percent_of_their_mean_size": 16.3}, "RPBE against r²SCAN+rVV10": {"on_each_member's_sign": {"agree": 16, "disagree": 1, "too_close_to_tell": 3}, "on_each_pair's_order": {"agree": 171, "disagree": 4, "too_close_to_tell": 15}, "mean_difference": 0.089, "mean_absolute_difference_as_percent_of_the_mean_size": 20.4, "mean_absolute_difference_in_changes_between_members_as_percent_of_their_mean_size": 17.1}}}, {"quantity": "layer 2's energy per atom over the bulk metal, in eV", "methods_and_checks": ["Slab DFT in our DFT code, on pseudomorphic layers in the face's smallest cell, whose stacking r²SCAN+rVV10 chose and each method relaxed (VASP's values are single points). A negative first layer wets. This method missed our own mark against measurements. In r²SCAN+rVV10 the first layer's sign gave the observed growth in 29 of 35 pairs, and wrongly said 'wets' in 1 and 'does not wet' in 5, while guessing that metals alone are wetted gets 29. Most of the latter misses are cobalt's. Real growth needn't be in equilibrium, and no nitride or carbide was among those pairs. On twelve of their own faces, metals' layers, which should be zero, were within 0.04 eV of it (about 1% of their cohesive energies). The smallest cell can hold a layer that isn't stable. "], "members": [{"member": "Ag", "r²SCAN+rVV10": 0.03, "PBEsol": 0.04, "rev-vdW-DF2": 0.04, "RPBE": 0.07}, {"member": "Al", "r²SCAN+rVV10": -0.15, "PBEsol": -0.14, "rev-vdW-DF2": -0.16, "RPBE": -0.16}, {"member": "Au", "r²SCAN+rVV10": 0.04, "PBEsol": 0.05, "rev-vdW-DF2": 0.05, "RPBE": 0.05}, {"member": "Co", "r²SCAN+rVV10": 0.09, "PBEsol": 0.04, "rev-vdW-DF2": 0.03, "RPBE": 0.04}, {"member": "Cu", "r²SCAN+rVV10": 0.01, "PBEsol": 0.02, "rev-vdW-DF2": 0.0, "RPBE": 0.01}, {"member": "Fe", "r²SCAN+rVV10": 0.03, "PBEsol": 0.09, "rev-vdW-DF2": 0.07, "RPBE": 0.06}, {"member": "Ir", "r²SCAN+rVV10": 0.0, "PBEsol": -0.01, "rev-vdW-DF2": -0.01, "RPBE": -0.02}, {"member": "Mo", "note": "Its own record lists doubts.", "r²SCAN+rVV10": 0.04, "PBEsol": 0.03, "rev-vdW-DF2": 0.02, "RPBE": 0.03}, {"member": "Nb", "note": "Its own record lists doubts.", "r²SCAN+rVV10": -0.13, "PBEsol": -0.11, "rev-vdW-DF2": -0.13, "RPBE": -0.13}, {"member": "Ni", "note": "Its own record lists doubts.", "r²SCAN+rVV10": 0.12, "PBEsol": 0.14, "rev-vdW-DF2": 0.11, "RPBE": 0.1}, {"member": "Os", "r²SCAN+rVV10": 0.05, "PBEsol": 0.04, "rev-vdW-DF2": 0.03, "RPBE": 0.01}, {"member": "Pd", "note": "Its own record lists doubts.", "r²SCAN+rVV10": 0.0, "PBEsol": 0.0, "rev-vdW-DF2": -0.01, "RPBE": 0.0}, {"member": "Pt", "note": "Its own record lists doubts.", "r²SCAN+rVV10": 0.07, "PBEsol": 0.06, "rev-vdW-DF2": 0.06, "RPBE": 0.06}, {"member": "Re", "r²SCAN+rVV10": 0.05, "PBEsol": 0.05, "rev-vdW-DF2": 0.03, "RPBE": 0.02}, {"member": "Ru", "r²SCAN+rVV10": -0.01, "PBEsol": -0.01, "rev-vdW-DF2": -0.02, "RPBE": -0.03}, {"member": "Ta", "r²SCAN+rVV10": -0.12, "PBEsol": -0.11, "rev-vdW-DF2": -0.13, "RPBE": -0.11}, {"member": "Ti", "r²SCAN+rVV10": 0.02, "PBEsol": -0.05, "rev-vdW-DF2": -0.06, "RPBE": -0.01}, {"member": "V", "note": "Its own record lists doubts.", "r²SCAN+rVV10": -0.06, "PBEsol": -0.13, "rev-vdW-DF2": -0.15, "RPBE": -0.12}, {"member": "W", "r²SCAN+rVV10": 0.07, "PBEsol": 0.06, "rev-vdW-DF2": 0.05, "RPBE": 0.05}, {"member": "Zn", "r²SCAN+rVV10": 0.07, "PBEsol": 0.07, "rev-vdW-DF2": 0.03, "RPBE": 0.04}], "agreement": {"margin": 0.04, "PBEsol against r²SCAN+rVV10": {"on_each_member's_sign": {"agree": 9, "disagree": 0, "too_close_to_tell": 11}, "on_each_pair's_order": {"agree": 100, "disagree": 1, "too_close_to_tell": 89}, "mean_difference": -0.0045, "mean_absolute_difference_as_percent_of_the_mean_size": 33.6, "mean_absolute_difference_in_changes_between_members_as_percent_of_their_mean_size": 38.9}, "rev-vdW-DF2 against r²SCAN+rVV10": {"on_each_member's_sign": {"agree": 7, "disagree": 0, "too_close_to_tell": 13}, "on_each_pair's_order": {"agree": 94, "disagree": 0, "too_close_to_tell": 96}, "mean_difference": -0.0185, "mean_absolute_difference_as_percent_of_the_mean_size": 42.2, "mean_absolute_difference_in_changes_between_members_as_percent_of_their_mean_size": 38.5}, "RPBE against r²SCAN+rVV10": {"on_each_member's_sign": {"agree": 7, "disagree": 0, "too_close_to_tell": 13}, "on_each_pair's_order": {"agree": 93, "disagree": 0, "too_close_to_tell": 97}, "mean_difference": -0.013, "mean_absolute_difference_as_percent_of_the_mean_size": 37.9, "mean_absolute_difference_in_changes_between_members_as_percent_of_their_mean_size": 35.0}}}, {"quantity": "the first layer buried under the substrate's top one, over lying on it, in eV per atom", "methods_and_checks": ["Slab DFT in our DFT code, on pseudomorphic layers in the face's smallest cell, whose stacking r²SCAN+rVV10 chose and each method relaxed (VASP's values are single points). A negative first layer wets. This method missed our own mark against measurements. In r²SCAN+rVV10 the first layer's sign gave the observed growth in 29 of 35 pairs, and wrongly said 'wets' in 1 and 'does not wet' in 5, while guessing that metals alone are wetted gets 29. Most of the latter misses are cobalt's. Real growth needn't be in equilibrium, and no nitride or carbide was among those pairs. On twelve of their own faces, metals' layers, which should be zero, were within 0.04 eV of it (about 1% of their cohesive energies). The smallest cell can hold a layer that isn't stable. "], "members": [{"member": "Ag", "r²SCAN+rVV10": 1.03, "PBEsol": 1.15, "rev-vdW-DF2": 1.09, "RPBE": 1.03}, {"member": "Al", "r²SCAN+rVV10": -0.46, "PBEsol": -0.39, "rev-vdW-DF2": -0.41, "RPBE": -0.57}, {"member": "Au", "r²SCAN+rVV10": 1.0, "PBEsol": 1.09, "rev-vdW-DF2": 1.04, "RPBE": 1.0}, {"member": "Co", "r²SCAN+rVV10": -0.02, "PBEsol": -0.07, "rev-vdW-DF2": -0.06, "RPBE": -0.09}, {"member": "Cu", "r²SCAN+rVV10": 0.56, "PBEsol": 0.67, "rev-vdW-DF2": 0.66, "RPBE": 0.58}, {"member": "Fe", "r²SCAN+rVV10": -0.26, "PBEsol": -0.26, "rev-vdW-DF2": -0.24, "RPBE": -0.26}, {"member": "Ir", "r²SCAN+rVV10": -0.31, "PBEsol": -0.29, "rev-vdW-DF2": -0.28, "RPBE": -0.31}, {"member": "Mo", "note": "Its own record lists doubts.", "r²SCAN+rVV10": -0.94, "PBEsol": -0.91, "rev-vdW-DF2": -0.94, "RPBE": -1.01, "r²SCAN+rVV10 in VASP": -0.93}, {"member": "Nb", "note": "Its own record lists doubts.", "r²SCAN+rVV10": -0.85, "PBEsol": -0.8, "rev-vdW-DF2": -0.87, "RPBE": -0.95}, {"member": "Ni", "note": "Its own record lists doubts.", "r²SCAN+rVV10": 0.08, "PBEsol": 0.18, "rev-vdW-DF2": 0.18, "RPBE": 0.15}, {"member": "Os", "r²SCAN+rVV10": -0.84, "PBEsol": -0.81, "rev-vdW-DF2": -0.78, "RPBE": -0.83}, {"member": "Pd", "note": "Its own record lists doubts.", "r²SCAN+rVV10": 0.58, "PBEsol": 0.62, "rev-vdW-DF2": 0.6, "RPBE": 0.6}, {"member": "Pt", "note": "Its own record lists doubts.", "r²SCAN+rVV10": 0.39, "PBEsol": 0.41, "rev-vdW-DF2": 0.4, "RPBE": 0.38}, {"member": "Re", "r²SCAN+rVV10": -1.13, "PBEsol": -1.09, "rev-vdW-DF2": -1.08, "RPBE": -1.16}, {"member": "Ru", "r²SCAN+rVV10": -0.51, "PBEsol": -0.51, "rev-vdW-DF2": -0.5, "RPBE": -0.51}, {"member": "Ta", "r²SCAN+rVV10": -1.12, "PBEsol": -1.03, "rev-vdW-DF2": -1.08, "RPBE": -1.18}, {"member": "Ti", "r²SCAN+rVV10": -0.95, "PBEsol": -0.94, "rev-vdW-DF2": -1.01, "RPBE": -1.06}, {"member": "V", "note": "Its own record lists doubts.", "r²SCAN+rVV10": -1.0, "PBEsol": -1.12, "rev-vdW-DF2": -1.15, "RPBE": -1.18}, {"member": "W", "r²SCAN+rVV10": -1.21, "PBEsol": -1.16, "rev-vdW-DF2": -1.17, "RPBE": -1.27}, {"member": "Zn", "r²SCAN+rVV10": 0.55, "PBEsol": 0.66, "rev-vdW-DF2": 0.63, "RPBE": 0.52}], "agreement": {"margin": 0.04, "PBEsol against r²SCAN+rVV10": {"on_each_member's_sign": {"agree": 19, "disagree": 0, "too_close_to_tell": 1}, "on_each_pair's_order": {"agree": 179, "disagree": 1, "too_close_to_tell": 10}, "mean_difference": 0.0405, "mean_absolute_difference_as_percent_of_the_mean_size": 8.3, "mean_absolute_difference_in_changes_between_members_as_percent_of_their_mean_size": 7.4}, "rev-vdW-DF2 against r²SCAN+rVV10": {"on_each_member's_sign": {"agree": 19, "disagree": 0, "too_close_to_tell": 1}, "on_each_pair's_order": {"agree": 179, "disagree": 2, "too_close_to_tell": 9}, "mean_difference": 0.022, "mean_absolute_difference_as_percent_of_the_mean_size": 7.1, "mean_absolute_difference_in_changes_between_members_as_percent_of_their_mean_size": 7.2}, "RPBE against r²SCAN+rVV10": {"on_each_member's_sign": {"agree": 19, "disagree": 0, "too_close_to_tell": 1}, "on_each_pair's_order": {"agree": 180, "disagree": 1, "too_close_to_tell": 9}, "mean_difference": -0.0355, "mean_absolute_difference_as_percent_of_the_mean_size": 6.9, "mean_absolute_difference_in_changes_between_members_as_percent_of_their_mean_size": 7.6}}}]}